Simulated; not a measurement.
{"material": "P4₂/n Zr₃Si(100) on I4mm BaSrTi₂O₆(110) [perovskite (100)]", "family": "metals on semiconductors and insulators", "design": {"substrate": "BaSrTi2O6", "film": "Zr3Si", "fit": 1}, "method": "One abrupt interface between two stoichiometric slabs in vacuum, at 0 K, with the film strained to the substrate. Indices are on the axes of each space group's standard setting. Each crystal was relaxed beforehand in r²SCAN+rVV10 in VASP. The learned potential PET-MAD ranked its faces and endings, and with D3 chose the arrangement, and but for magnetic metals and some other magnets set the film's thinning and inner displacements and each slab's far face, which DFT holds as they are. r²SCAN+rVV10 in our DFT code (PAW, 480 eV, dipole correction) relaxed up to 6 Å on each side of the interface, and the same atoms of each slab alone, for up to three pairs of endings. The values are those of the pair with the highest work of separation less the cost of its two cuts, which is the potential's less what the bare slabs gain in DFT. Band edges are those of the unstrained bulk crystals in HSE06, plus any spin–orbit shift from r²SCAN in VASP, lined up by the atoms' potentials in each slab's middle, and followed to the interface along any field there.", "check_against_measurements": {"summary": "The barriers were compared with published measurements on 249 pairs, whatever face was measured and with a pair's two barriers related by its measured gap, and were 0.45 eV off for electrons and 0.53 for holes (root mean square), with the largest misses on wide gaps. Their differences between two substrates under one metal beat predicting none, though for electrons only narrowly without the gaps of over 5 eV, but those between two metals on one substrate didn't: they were 0.44 eV off against 0.38, though 70% of those measured at 0.2 eV or more had the right sign. The works were compared with those of 62 pairs, mostly from liquid drops on ceramics or glass and then raised by 28% (the median by which the solid metals' calculated surface energies exceed their liquids' measured surface tensions), and were 0.76 J/m² too high on average, most of all on nitrides, SiC and diamond, and their differences were worse than predicting none (1.04 against 0.54 J/m²). The dipole is unchecked. Where two metals' barriers were calculated to differ by 0.65 eV or more, the measured difference was typically a third of that, so a ranking of metals is the calculation's, and may not hold in real contacts. The 25 electron barriers that were calculated at 0.6 eV or less, with 1.5 eV or more for holes, were 0.5 eV too low on average. About a fifth of the library was added after this comparison: most of its magnets, ordered alloys and semimetals, every crystal of over 24 atoms, and those with Pr, Nd or a noble gas. Eleven electron barriers with those metals, seven of them Cr's, were then 0.77 eV off, or 0.43 without Cr on BN, which was 2.2 eV too low. Three more were stopped unfinished.", "properties": {"electron barrier": {"bar": "missed, with an error in a change of substrate of 0.63 eV, against a bar of 0.40 and 1.31 for predicting no change", "least_change_taken_as_resolved": "0.65 eV"}, "hole barrier": {"bar": "missed, with an error in a change of substrate of 0.80 eV, against a bar of 0.40 and 1.71 for predicting no change", "least_change_taken_as_resolved": "0.8 eV"}}, "failed": {"a barrier's change between two metals on one substrate": "an error of 0.44 eV, against a bar of 0.40 and 0.38 for predicting no change", "work of separation": "an error in a change of 1.04 J/m², against a bar of 0.45 and 0.54 for predicting no change"}}, "known_limit": "Against measurements of liquid metals on crystals with a gap, this method's works of separation did worse than predicting no change. They are those of ideal, clean faces, and can be many times the measured ones, above all on diamond, SiC and nitrides. Our DFT code often warns that a k-mesh, which is shifted off Γ, lacks the crystal's symmetry. For 107 bulk crystals with that warning, the HSE06 gaps were within 0.1 eV of VASP's. Its effect on the slabs is untested.", "warnings": ["BaSrTi₂O₆ is a small ordered cell, which stands for a crystal whose mixed atoms are usually disordered. Its gap and band edges may differ from a random one's by a few tenths of an eV.", "Only those faces of Zr₃Si that have small cells were tried, so it may have one of lower energy.", "Nothing tests how far the two crystals would react in time, or whether this interface could be grown. Other faces, endings or oxygen contents can give very different values."], "caution": "Some of these results are doubtful; see the notes after them.", "substrate": {"formula": "BaSrTi2O6", "space_group": "I4mm", "lattice_lengths_A": [5.577, 5.577, 7.928], "face": "(110)", "cells_in_the_ending": 1, "outer_planes_before_relaxing": "Ti₂O₄, BaSrO₂ at 2.0 Å", "on_the_relaxed_bare_face": "each element's outermost atom lies at a depth of 0.0 Å for O, 0.1 Å for Ti, 1.8 Å for Sr and 1.9 Å for Ba", "hse06_gap_eV": 3.31, "r2scan_rvv10_gap_without_spin_orbit_coupling_eV": 2.23, "spin_orbit_coupling_included": true, "bare_ionisation_energy_eV": 7.32, "bare_electron_affinity_eV": 4.01}, "film": {"formula": "Zr3Si", "space_group": "P4_2/n", "lattice_lengths_A": [11.0, 11.0, 5.432], "face": "(100)", "cells_in_the_ending": 1, "outer_planes_before_relaxing": "ZrSi, Zr₂ at 0.7 Å, Zr at 1.2 Å, ZrSi at 1.8 Å", "on_the_relaxed_bare_face": "each element's outermost atom lies at a depth of 0.0 Å for Zr and 0.0 Å for Si", "note": "The lattice lengths are the unstrained crystal's, and the bare levels the strained film's.", "bare_work_function_eV": 3.57}, "fit": "1 cell of Zr₃Si(100) on 2 of BaSrTi₂O₆(110), with [001] along [1-11], in 62.5 Å² and 148 atoms; the film is strained by +3.0% and +1.6% in the plane and −1.8% along its normal", "values": {"electron_barrier_eV": 0.08, "hole_barrier_eV": 3.22, "work_of_separation_J_per_m2": 2.94, "shortest_distance_across_A": 2.15, "interface_dipole_eV": -0.52}, "standard_errors": {"work_of_separation_J_per_m2": 0.01, "electron_barrier_eV": 0.2, "hole_barrier_eV": 0.2, "interface_dipole_eV": 0.2, "shortest_distance_across_A": 0.01}, "definitions": {"electron_barrier_eV": "The substrate's conduction edge less the Fermi level.", "hole_barrier_eV": "The Fermi level less the substrate's valence edge.", "work_of_separation_J_per_m2": "The energy to part the interface into two relaxed slabs, with the film still strained.", "shortest_distance_across_A": "The shortest distance between an atom of the substrate and one of the film.", "interface_dipole_eV": "How far joining raises the film's levels against the substrate's, from where a common vacuum level puts them.", "standard_errors": "Rough allowances for tied endings, a field in a slab, charge in r²SCAN's bands or a semimetal's gap on the k-mesh. They aren't statistical, and leave out the method's own error."}, "search": ["the learned potential PET-MAD, with D3's dispersion, relaxed 96 placings of 6 pairs of endings, and has a work of separation of 3.18 J/m² for this one", "BaSrTi₂O₆ ends, before relaxing and in one cell of its face, in Ti₂O₄, BaSrO₂ at 2.0 Å", "Zr₃Si ends, before relaxing and in one cell of its face, in ZrSi, Zr₂ at 0.7 Å, Zr at 1.2 Å, ZrSi at 1.8 Å", "BaSrTi₂O₆'s indices are on its ordered cell's axes, and its (110) is the (100) face of its parent perovskite"], "other_endings": ["in the same DFT with Zr₃Si ending in Zr₂, Zr at 0.6 Å, ZrSi at 1.2 Å, Zr at 1.5 Å, which ranks 0.04 J/m² behind: electron barrier 0.07 eV, hole barrier 3.24 eV, dipole −0.60 eV and work of separation 2.93 J/m², with a bare work function of 3.49 eV for Zr₃Si and Zr–O nearest across (its joined cell's furthest atom, of Zr, moved 0.81 Å; less sure, for charge in r²SCAN's own bands)", "in the same DFT with Zr₃Si ending in ZrSi, ZrSi at 0.8 Å, Zr₂ at 1.5 Å, Zr at 2.0 Å, which ranks 0.56 J/m² behind: electron barrier 0.11 eV, hole barrier 3.20 eV, dipole −0.46 eV and work of separation 2.40 J/m², with a bare work function of 3.66 eV for Zr₃Si and Zr–O nearest across (its joined cell's furthest atom, of Si, moved 1.39 Å; less sure, for charge in r²SCAN's own bands and a rearranged joined cell)", "another pair of endings ties with the first, in this ranking or in the potential's alone, so its values could have come first"], "bonding": "shortest distance across 2.15 Å (Zr–O, the film's atom first); contacts within 1.17 times their covalent radii and 0.7 Å of both atoms' shortest: Zr–O 22.4 per nm² at 2.15–2.56 Å, Si–Ti 3.2 per nm² at 2.58–3.08 Å, Zr–Ti 6.4 per nm² at 2.75–3.45 Å", "structure": {"cell_A": [[5.592, 0.0, 0.0], [-0.058, 11.183, 0.0], [0.0, 0.0, 48.0]], "symbols": "Ba Sr O O O Ti Ti O O O Ba Sr O O O Ti Ti O O O Ba Sr O O O Ti Ti O O O Ba Sr O O O Ti Ti O O O Ba Sr O O O Ti Ti O O O Ba Sr O O O Ti Ti O O O Ba Sr O O O Ti Ti O O O Ba Sr O O O Ti Ti O O O Ba Sr O O O Ti Ti O O O Ba Sr O O O Ti Ti O O O Zr Si Zr Zr Zr Zr Si Zr Zr Si Zr Zr Zr Zr Si Zr Zr Si Zr Zr Zr Zr Si Zr Zr Si Zr Zr Zr Zr Si Zr Zr Si Zr Zr Zr Zr Si Zr Zr Si Zr Zr Zr Zr Si Zr", "substrate_atoms": 100, "positions_from_the_learned_potential_A": [[2.77, 2.82, 6.83], [0.0, 0.01, 7.11], [2.72, 0.03, 6.84], [5.54, 2.87, 6.84], [1.34, 4.23, 8.78], [2.76, 5.6, 8.73], [-0.01, 2.8, 8.73], [4.12, 4.24, 8.76], [1.35, 1.45, 8.76], [4.15, 1.43, 8.75], [5.57, 0.02, 10.79], [2.78, 2.81, 10.79], [5.51, 2.84, 10.76], [2.75, 0.06, 10.76], [4.13, 1.45, 12.72], [-0.01, 2.79, 12.72], [2.77, 5.59, 12.72], [1.33, 1.46, 12.72], [4.11, 4.25, 12.72], [1.32, 4.25, 12.73], [2.76, 2.82, 14.69], [5.58, 0.01, 14.69], [2.74, 0.05, 14.69], [5.53, 2.85, 14.69], [1.32, 4.25, 16.66], [2.77, 5.59, 16.66], [-0.01, 2.79, 16.66], [4.11, 4.25, 16.66], [1.33, 1.46, 16.66], [4.13, 1.45, 16.67], [5.57, 0.02, 18.64], [2.77, 2.8, 18.64], [5.52, 2.84, 18.64], [2.75, 0.06, 18.64], [4.14, 1.43, 20.59], [5.55, 2.81, 20.58], [2.72, 5.62, 20.57], [1.37, 1.42, 20.61], [4.15, 4.25, 20.63], [1.34, 4.23, 20.64], [2.79, 2.81, 22.48], [0.01, 0.04, 22.44], [2.85, 0.03, 22.64], [5.55, 2.67, 22.59], [0.92, 4.57, 24.24], [2.63, 5.46, 24.48], [0.14, 2.82, 24.55], [3.98, 4.03, 24.69], [1.83, 1.74, 24.79], [4.55, 1.18, 24.77], [2.74, 8.41, 6.83], [-0.03, 5.6, 7.11], [2.69, 5.63, 6.84], [5.51, 8.46, 6.84], [1.31, 9.82, 8.78], [2.79, 0.01, 8.73], [-0.04, 8.4, 8.73], [4.09, 9.83, 8.76], [1.32, 7.04, 8.76], [4.12, 7.03, 8.75], [5.54, 5.61, 10.79], [2.75, 8.4, 10.79], [5.48, 8.43, 10.76], [2.72, 5.65, 10.76], [4.1, 7.04, 12.72], [-0.04, 8.39, 12.72], [2.74, 11.18, 12.72], [1.3, 7.05, 12.72], [4.08, 9.84, 12.72], [1.29, 9.84, 12.73], [2.73, 8.41, 14.69], [5.56, 5.6, 14.69], [2.71, 5.64, 14.69], [5.5, 8.44, 14.69], [1.29, 9.84, 16.66], [2.74, 11.18, 16.66], [-0.04, 8.39, 16.66], [4.08, 9.84, 16.66], [1.3, 7.05, 16.66], [4.1, 7.04, 16.67], [5.54, 5.62, 18.64], [2.75, 8.39, 18.64], [5.49, 8.44, 18.64], [2.72, 5.65, 18.64], [4.09, 7.08, 20.62], [5.48, 8.45, 20.52], [2.77, 0.03, 20.57], [1.27, 7.05, 20.68], [4.1, 9.82, 20.61], [1.29, 9.81, 20.67], [2.64, 8.42, 22.61], [5.47, 5.7, 22.33], [2.77, 5.65, 22.57], [5.35, 8.54, 22.85], [0.97, 10.2, 24.64], [2.94, 0.02, 24.58], [5.42, 8.6, 24.73], [3.64, 9.53, 25.21], [1.19, 7.18, 24.76], [3.99, 6.89, 24.73], [5.04, 2.98, 41.16], [2.1, 3.62, 41.17], [3.32, 7.96, 40.56], [0.78, 5.98, 40.34], [2.38, 1.09, 40.12], [0.74, 9.43, 39.68], [5.24, 0.89, 39.51], [3.63, 4.96, 39.32], [0.92, 3.37, 38.54], [4.86, 7.43, 38.45], [3.61, 10.08, 38.29], [2.1, 7.26, 37.76], [3.79, 2.29, 37.46], [1.06, 0.16, 37.22], [2.5, 4.66, 36.68], [5.22, 5.42, 36.54], [5.2, 8.53, 35.94], [2.45, 9.28, 35.79], [1.06, 2.6, 35.35], [3.86, 0.44, 35.06], [2.09, 6.66, 34.74], [3.72, 3.79, 34.29], [4.83, 6.52, 34.02], [0.89, 10.57, 33.92], [3.56, 8.96, 33.16], [5.27, 1.84, 33.06], [0.78, 4.56, 32.8], [2.41, 1.7, 32.34], [0.65, 7.92, 32.02], [3.45, 5.76, 31.73], [2.0, 10.27, 31.29], [4.84, 11.02, 31.15], [4.91, 2.9, 30.61], [2.1, 3.68, 30.41], [3.54, 8.25, 29.93], [1.08, 6.13, 29.43], [2.32, 1.11, 29.32], [0.91, 9.54, 28.77], [5.11, 0.92, 28.62], [3.95, 5.16, 28.79], [0.67, 3.28, 27.95], [5.09, 7.61, 27.68], [3.65, 10.16, 27.39], [2.59, 7.57, 26.45], [3.49, 2.45, 26.38], [0.73, 0.44, 26.25], [2.2, 5.06, 26.98], [5.34, 5.54, 25.83]], "relaxed_positions_A": [[2.77, 2.82, 6.83], [0.0, 0.01, 7.11], [2.72, 0.03, 6.84], [5.54, 2.87, 6.84], [1.34, 4.23, 8.78], [2.76, 5.6, 8.73], [-0.01, 2.8, 8.73], [4.12, 4.24, 8.76], [1.35, 1.45, 8.76], [4.15, 1.43, 8.75], [5.57, 0.02, 10.79], [2.78, 2.81, 10.79], [5.51, 2.84, 10.76], [2.75, 0.06, 10.76], [4.13, 1.45, 12.72], [-0.01, 2.79, 12.72], [2.77, 5.59, 12.72], [1.33, 1.46, 12.72], [4.11, 4.25, 12.72], [1.32, 4.25, 12.73], [2.76, 2.82, 14.69], [5.58, 0.01, 14.69], [2.74, 0.05, 14.69], [5.53, 2.85, 14.69], [1.32, 4.25, 16.66], [2.77, 5.59, 16.66], [-0.01, 2.79, 16.66], [4.11, 4.25, 16.66], [1.33, 1.46, 16.66], [4.13, 1.45, 16.67], [5.57, 0.02, 18.64], [2.77, 2.8, 18.64], [5.52, 2.84, 18.64], [2.75, 0.06, 18.64], [4.13, 1.44, 20.57], [5.55, 2.81, 20.59], [2.72, 5.63, 20.58], [1.36, 1.43, 20.62], [4.14, 4.25, 20.64], [1.33, 4.24, 20.65], [2.77, 2.83, 22.49], [0.01, 0.03, 22.42], [2.86, 0.05, 22.65], [5.52, 2.64, 22.61], [0.94, 4.53, 24.23], [2.63, 5.47, 24.48], [0.13, 2.78, 24.56], [3.96, 4.01, 24.71], [1.81, 1.75, 24.86], [4.57, 1.12, 24.81], [2.74, 8.41, 6.83], [-0.03, 5.6, 7.11], [2.69, 5.63, 6.84], [5.51, 8.46, 6.84], [1.31, 9.82, 8.78], [2.79, 0.01, 8.73], [-0.04, 8.4, 8.73], [4.09, 9.83, 8.76], [1.32, 7.04, 8.76], [4.12, 7.03, 8.75], [5.54, 5.61, 10.79], [2.75, 8.4, 10.79], [5.48, 8.43, 10.76], [2.72, 5.65, 10.76], [4.1, 7.04, 12.72], [-0.04, 8.39, 12.72], [2.74, 11.18, 12.72], [1.3, 7.05, 12.72], [4.08, 9.84, 12.72], [1.29, 9.84, 12.73], [2.73, 8.41, 14.69], [5.56, 5.6, 14.69], [2.71, 5.64, 14.69], [5.5, 8.44, 14.69], [1.29, 9.84, 16.66], [2.74, 11.18, 16.66], [-0.04, 8.39, 16.66], [4.08, 9.84, 16.66], [1.3, 7.05, 16.66], [4.1, 7.04, 16.67], [5.54, 5.62, 18.64], [2.75, 8.39, 18.64], [5.49, 8.44, 18.64], [2.72, 5.65, 18.64], [4.09, 7.07, 20.61], [5.48, 8.45, 20.56], [2.78, 0.04, 20.56], [1.28, 7.05, 20.67], [4.09, 9.83, 20.61], [1.3, 9.82, 20.66], [2.65, 8.42, 22.61], [5.47, 5.71, 22.34], [2.77, 5.65, 22.58], [5.37, 8.53, 22.79], [0.99, 10.19, 24.59], [2.98, 0.04, 24.56], [5.46, 8.56, 24.72], [3.72, 9.55, 25.19], [1.23, 7.18, 24.7], [4.03, 6.87, 24.7], [5.08, 2.99, 41.18], [2.14, 3.62, 41.19], [3.35, 7.96, 40.58], [0.81, 5.98, 40.36], [2.42, 1.09, 40.14], [0.78, 9.43, 39.7], [5.28, 0.9, 39.52], [3.66, 4.97, 39.34], [0.96, 3.38, 38.56], [4.89, 7.43, 38.47], [3.64, 10.08, 38.31], [2.14, 7.26, 37.78], [3.83, 2.29, 37.48], [1.1, 0.16, 37.23], [2.53, 4.66, 36.69], [5.26, 5.42, 36.56], [5.24, 8.53, 35.95], [2.49, 9.28, 35.81], [1.1, 2.6, 35.37], [3.89, 0.45, 35.08], [2.13, 6.66, 34.75], [3.76, 3.8, 34.3], [4.87, 6.52, 34.04], [0.92, 10.57, 33.94], [3.6, 8.96, 33.18], [5.3, 1.84, 33.08], [0.82, 4.56, 32.82], [2.45, 1.7, 32.36], [0.69, 7.92, 32.04], [3.48, 5.76, 31.75], [2.03, 10.27, 31.31], [4.88, 11.02, 31.16], [4.96, 2.89, 30.61], [2.13, 3.69, 30.42], [3.59, 8.27, 29.94], [1.1, 6.13, 29.42], [2.38, 1.09, 29.32], [0.94, 9.51, 28.81], [5.17, 0.88, 28.62], [3.97, 5.14, 28.78], [0.71, 3.27, 27.93], [5.11, 7.61, 27.63], [3.68, 10.14, 27.38], [2.61, 7.6, 26.41], [3.56, 2.51, 26.41], [0.87, 0.29, 26.31], [2.2, 5.1, 27.0], [5.36, 5.5, 25.84]], "largest_force_eV_per_A": 0.028}, "notes_on_the_results": {"warnings": ["The Fermi level has reached r²SCAN's own conduction band, whose carriers hold it back, so the barriers are less sure. The edges are read just behind the relaxed atoms.", "The joined cell has rearranged, moving an atom of Si in Zr₃Si by 1.2 Å, and another search could end elsewhere."]}, "run_times": ["structure search with the learned potential PET-MAD and D3 (148 atoms): 653 s on 16 vCPUs (AMD EPYC).", "r²SCAN+rVV10 potentials and edges of a bulk crystal in our DFT code (10 atoms): 10 s on 16 vCPUs (AMD EPYC).", "HSE06 band edges of a bulk crystal in our DFT code (10 atoms): 11 s on 16 vCPUs (AMD EPYC).", "r²SCAN+rVV10 relaxation of a slab in our DFT code, 7 runs (48 to 148 atoms): 91 to 1,412 s each on 16 vCPUs (Intel Xeon).", "r²SCAN+rVV10 single point of a slab in our DFT code, 3 runs (148 atoms): 200 to 279 s each on 60 vCPUs (AMD EPYC, Intel Xeon).", "r²SCAN+rVV10 single point of a slab in our DFT code, 4 runs (48 to 100 atoms): 42 to 135 s each on 16 vCPUs (AMD EPYC, Intel Xeon)."]}